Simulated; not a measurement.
{"film": "amorphous In–Ga–Zn oxide (In:Ga:Zn = 5:1:3)", "defect": "an oxygen vacancy", "series": "Oxygen vacancies in amorphous In–Ga–Zn oxide (In:Ga:Zn = 5:1:3), from site to site", "method": "Plane-wave PAW DFT in our DFT code, at the one k-point (¼, ¼, ¼) and at the film's own fixed lattice. r²SCAN found the structures, with the middle of a smooth cutoff at 330 eV in the searches and then at 540 eV. HSE06, DD-PBE0 and HISS are single points at those structures, at 510 eV. DD-PBE0 has 1/ε∞ = 0.255 of exact exchange, by the film's calculated ε∞, and HISS is a double range-separated hybrid. An even number of electrons was relaxed without spin, and then tested for a lower magnetic state in r²SCAN, but in the hybrids only at saddles with a narrow gap. \"HSE06, relaxed\" is no single point, but has each structure converged again in HSE06. At each charge DFT relaxed starting structures about the site, and for a full shell that stayed there a learned potential proposed more. The lowest form at the site was taken, which needn't be the lowest in the cell. Where hops were searched, it then settled, step by step, into any lower minimum that it reaches with its electrons kept, either over less than 0.2 eV or, if that minimum is no hop away, by a way no higher than its lowest hop. Values are for the settled form unless they say otherwise. A vacancy lies at that O site of the perfect film which is left over when all O are matched to those by the least movement, so it can move while trapped electrons stay on some of the same metals. An ionised one often settles at another site, and its main level then includes that move. Annealing, which wasn't done, would let an ionised one find lower sites and the glass close up further about it, and so raise its levels. A hop moves an O or H by over 1.5 Å to another site, or changes what an H is bonded to. It keeps any trapped electrons at every minimum and saddle on its way, and in r²SCAN has a barrier back of at least 0.15 eV. Its barrier is r²SCAN's highest saddle over the start, with no zero-point energy or correction for images. Where it has several, those within 0.1 eV of that one were tested too, and some lower ones, as where its prefactor is large. Its rate adds the waiting time over any of them that lengthens the wait by a quarter or more in some method. An untested one may still be the slowest. A rate is along that one way, and counts no time in any minimum but the start. A hop's end may fall further. A single hop may be undone, so these aren't the activation energies of diffusion. Climbing-image nudged elastic bands (NEBs) ran towards the likeliest neighbouring minima. A saddle was sought at each hump, and any that converged was relaxed down both sides, until saddles, or NEBs with no hump, joined the two ends, or a few rounds had run. The lowest hops found are given, with each sort of end in turn. Rates are from harmonic transition-state theory with quantum modes and no thermal expansion, times Skodje and Truhlar's tunnelling factor for a parabolic barrier. A prefactor is one saddle's rate divided by exp(−barrier/kT), so it includes the zero-point energy, which the barrier leaves out. Every method's rate has r²SCAN's prefactor, in which any other mode within 15 cm⁻¹ of zero counts as 15. The modes are the whole cell's, at the lower cutoff. Structures and charges are r²SCAN's. In, Ga and Zn count as bonded to O within 2.65, 2.35 and 2.5 Å, and to H within 2.45, 2.2 and 2.25. A bond to O is broken or made if it passes that by 0.15 Å on both sides. Coordinates are in Å from the O, the vacant site, the H or the middle of two H.", "film's_making": "The film is modelled by 6 cubic, periodic and stoichiometric cells of 168 atoms, with no surface and no hydrogen of their own. A learned potential cooled each from a melt, at 10 K/ps from 1,900 to 700 K, at no pressure. 2 more of this film's cells were dropped for beginning to crystallise. r²SCAN relaxed the cells to zero pressure, though a cube keeps a shear stress of about 1 GPa, and aged them: it put a vacancy (neutral, and +2) or a proton at each O, or a hydride beside each metal atom, relaxed, undid that and relaxed again, and kept any form that was over 0.04 eV lower with no O–O or metal–metal bond. A wider search can still find lower ones. A sputtered or ALD film isn't made so, and its structure may differ.", "known_errors": "At 34 sites r²SCAN's search was repeated with twice the effort and another seed. Of their 50 lowest barriers, 37 stayed within 0.05 eV. The rest moved by a median of 24%, and three several-fold, mostly as the defect began in another form. At the full cutoff and with opposite finite differences, 12 hops' r²SCAN prefactors moved by 0.08 of a decade (root mean square; 20%), but the harmonic approximation itself wasn't tested. Converged again in cells eight times as large, in r²SCAN at the lower cutoff, 61 barriers moved by 0.10 eV (root mean square; 12% of their mean), and most where the defect rearranges the film widely. Nine more had saddles whose filled level lay over r²SCAN's conduction edge or within 0.3 eV of it, and at least four of those ionised. Even with their electrons kept at the defect, the nine fell by 25% on average (17% in HSE06 at those structures), and two by over 75%. At the same structures, 31 r²SCAN barriers differed in VASP by 0.05 eV (root mean square; 6%). Against the RPA at the same structures, 36 barriers of defects with H were on average 12% lower in r²SCAN, and 7 to 8% in HSE06 and DD-PBE0, while HISS's scattered by 12%. For 24 of bare vacancies, the root mean square difference was 5% in HSE06 and DD-PBE0, 10% in r²SCAN and 14% in HISS. ", "lab_check": "We found no measured barrier or rate that is known to be this defect's, so these values are unchecked. Models of films' anneals and transistors' drift that were built on like calculations have missed their tests against measurements.", "cell": {"atoms": "In40 Ga8 Zn24 O96", "side_Å": 12.89, "film's_density_g/cm³": 6.31}, "site": "cell 1, site 118 (In3Zn), an O that was chosen at random, apart from its cell's others", "charges": [{"charge": "+2", "start": {"vacant_O_site_in_the_perfect_film": {"its_metals_(and_how_many_O_each_has)": "Zn at 1.86 Å (4 O), In at 2.17 Å (6 O), In at 2.21 Å (6 O), In at 2.23 Å (6 O)", "Bader_charge_e": -1.28, "electron's_potential_energy_over_the_mean_at_O_eV": -0.16}}, "search": "11 relaxations at neighbouring places, 18 NEBs and 16 saddles", "hops": [{"hop": "the vacancy moves", "saddles_on_the_way": 1, "film's_change": {"furthest_move": "O by 1.89 Å", "move_over_0.5_Å": "3 O and 3 Zn", "bonds_broken": "3 In–O and 3 Zn–O", "bonds_made": "2 In–O and 7 Zn–O"}, "saddle": {"its_unstable_mode_moves_most": "O", "moving_O's_metals": "In at 2.00 Å (5 O), In at 2.07 Å (5 O), In at 2.32 Å (6 O), Zn at 2.48 Å (4 O)", "atoms_within_3.5_Å_of_the_moving_O_xyz": "O 0.00 0.00 0.00; In 1.18 1.50 -0.60; In -0.91 -1.84 0.26; In -0.89 0.80 1.99; Zn -0.67 -0.76 -2.26; O -2.35 -0.43 -1.23; O 0.99 -2.55 -0.20; O -1.24 -1.36 2.22; O 2.78 0.56 0.50; O -2.27 1.81 0.86; O -0.55 2.42 -1.73; In 2.76 -1.52 -0.11; O 0.80 3.18 0.57; O 0.88 0.26 3.26", "imaginary_wavenumber_cm⁻¹": 114}, "end": {"metals_about_the_emptied_site": "In3"}, "end_over_the_start_eV": {"r²SCAN": -1.05, "HSE06": -0.94, "DD-PBE0": -0.94, "HISS": -0.79, "HSE06, relaxed": -0.95}, "barrier_eV": {"r²SCAN": 0.3, "HSE06": 0.32, "DD-PBE0": 0.32, "HISS": 0.34, "HSE06, relaxed": 0.32}, "barrier's_range_across_methods": {"eV": 0.04, "percent_of_their_mean": 13}, "zero-point_change_eV": -0.05, "rates": {"100 °C": {"prefactor_THz": 96.0, "log10_of_the_rate_per_second": {"r²SCAN": 10.0, "HSE06": 9.6, "DD-PBE0": 9.6, "HISS": 9.4, "HSE06, relaxed": 9.7}, "range_in_decades": 0.6}, "250 °C": {"prefactor_THz": 86.0, "log10_of_the_rate_per_second": {"r²SCAN": 11.1, "HSE06": 10.8, "DD-PBE0": 10.8, "HISS": 10.7, "HSE06, relaxed": 10.9}, "range_in_decades": 0.4}, "400 °C": {"prefactor_THz": 83.0, "log10_of_the_rate_per_second": {"r²SCAN": 11.7, "HSE06": 11.5, "DD-PBE0": 11.5, "HISS": 11.4, "HSE06, relaxed": 11.5}, "range_in_decades": 0.3}}}, {"hop": "the vacancy moves", "saddles_on_the_way": 1, "film's_change": {"furthest_move": "O by 2.29 Å", "move_over_0.5_Å": "5 O and 3 Zn", "bonds_broken": "6 In–O and 4 Zn–O", "bonds_made": "4 In–O and 7 Zn–O"}, "saddle": {"its_unstable_mode_moves_most": "O", "moving_O's_metals": "Zn at 1.88 Å (4 O), In at 2.06 Å (5 O), In at 2.33 Å (5 O)", "atoms_within_3.5_Å_of_the_moving_O_xyz": "O 0.00 0.00 0.00; Zn -0.79 0.51 -1.63; In 1.83 0.01 0.94; In -1.96 0.06 1.25; O -0.89 1.68 1.85; O -1.49 -1.39 -1.83; Zn -0.37 -2.79 0.56; In 0.15 2.85 0.63; O -2.38 -1.91 0.94; O 1.90 2.09 1.66; O 2.16 -1.15 -2.25; O 0.99 -3.14 -0.76; In 0.34 -2.21 -2.57; O 3.31 0.92 -0.29; O 1.71 -0.38 3.02", "imaginary_wavenumber_cm⁻¹": 73}, "end": {"metals_about_the_emptied_site": "In2Zn2"}, "end_over_the_start_eV": {"r²SCAN": -0.99, "HSE06": -0.89, "DD-PBE0": -0.89, "HISS": -0.8, "HSE06, relaxed": -0.9}, "barrier_eV": {"r²SCAN": 0.31, "HSE06": 0.37, "DD-PBE0": 0.38, "HISS": 0.5, "HSE06, relaxed": 0.37}, "barrier's_range_across_methods": {"eV": 0.19, "percent_of_their_mean": 49}, "zero-point_change_eV": -0.06, "rates": {"100 °C": {"prefactor_THz": 43.0, "log10_of_the_rate_per_second": {"r²SCAN": 9.4, "HSE06": 8.6, "DD-PBE0": 8.6, "HISS": 6.9, "HSE06, relaxed": 8.7}, "range_in_decades": 2.6}, "250 °C": {"prefactor_THz": 35.0, "log10_of_the_rate_per_second": {"r²SCAN": 10.5, "HSE06": 10.0, "DD-PBE0": 9.9, "HISS": 8.7, "HSE06, relaxed": 10.0}, "range_in_decades": 1.8}, "400 °C": {"prefactor_THz": 32.0, "log10_of_the_rate_per_second": {"r²SCAN": 11.2, "HSE06": 10.7, "DD-PBE0": 10.7, "HISS": 9.7, "HSE06, relaxed": 10.8}, "range_in_decades": 1.4}}}, {"hop": "the vacancy moves", "saddles_on_the_way": 2, "film's_change": {"furthest_move": "O by 2.92 Å", "move_over_0.5_Å": "5 O, 3 Zn and 2 In", "bonds_broken": "4 In–O and 2 Zn–O", "bonds_made": "4 In–O and 6 Zn–O"}, "saddle": {"its_unstable_mode_moves_most": "O", "moving_O's_metals": "In at 2.11 Å (5 O), In at 2.24 Å (6 O), In at 2.44 Å (6 O)", "atoms_within_3.5_Å_of_the_moving_O_xyz": "O 0.00 0.00 0.00; In 1.12 1.65 -0.71; In -1.43 -1.51 -0.85; In 0.15 0.62 2.35; O -0.44 -2.59 0.67; In 1.67 -2.05 0.60; O 1.80 1.66 1.26; O -0.67 2.10 -1.84; Zn -2.62 1.15 -0.45; O -2.96 -0.45 0.52; O 1.78 -0.93 2.43; O -2.49 -0.09 -2.11; O 3.24 -0.83 -0.17; O -1.57 -0.47 2.94; Zn -1.57 -2.21 2.16", "imaginary_wavenumber_cm⁻¹": 100}, "end": {"metals_about_the_emptied_site": "In3"}, "end_over_the_start_eV": {"r²SCAN": -0.94, "HSE06": -0.88, "DD-PBE0": -0.88, "HISS": -0.84, "HSE06, relaxed": -0.88}, "barrier_eV": {"r²SCAN": 0.33, "HSE06": 0.42, "DD-PBE0": 0.42, "HISS": 0.51, "HSE06, relaxed": 0.41}, "barrier's_range_across_methods": {"eV": 0.18, "percent_of_their_mean": 43}, "zero-point_change_eV": -0.06, "other_saddles_that_slow_it": [{"over_r²SCAN's_highest_eV": {"r²SCAN": -0.03, "HSE06": -0.05, "DD-PBE0": -0.05, "HISS": -0.08}, "imaginary_wavenumber_cm⁻¹": 71, "zero-point_change_eV": -0.04, "prefactor_THz": {"100 °C": 78.0, "250 °C": 72.0, "400 °C": 70.0}}], "rates": {"100 °C": {"prefactor_THz": 200.0, "log10_of_the_rate_per_second": {"r²SCAN": 9.6, "HSE06": 8.4, "DD-PBE0": 8.4, "HISS": 7.4, "HSE06, relaxed": 8.5}, "range_in_decades": 2.2}, "250 °C": {"prefactor_THz": 170.0, "log10_of_the_rate_per_second": {"r²SCAN": 10.8, "HSE06": 9.9, "DD-PBE0": 9.9, "HISS": 9.2, "HSE06, relaxed": 10.0}, "range_in_decades": 1.6}, "400 °C": {"prefactor_THz": 160.0, "log10_of_the_rate_per_second": {"r²SCAN": 11.4, "HSE06": 10.8, "DD-PBE0": 10.7, "HISS": 10.2, "HSE06, relaxed": 10.8}, "range_in_decades": 1.2}}, "notes": ["Its rates count the other saddle given too, while the barrier and the prefactor beside them are those of r²SCAN's highest alone. A height over it is from single points at both saddles, as the search left them, with spin tested only at a narrow gap. Relaxed HSE06 takes HSE06's."]}]}, {"charge": "0", "start": {"vacant_O_site_in_the_perfect_film": {"its_metals_(and_how_many_O_each_has)": "Zn at 1.86 Å (4 O), In at 2.17 Å (6 O), In at 2.21 Å (6 O), In at 2.23 Å (6 O)", "Bader_charge_e": -1.28, "electron's_potential_energy_over_the_mean_at_O_eV": -0.16}, "trapped_electrons": {"of_the_highest_filled_level": "Zn with 3 O has 22% (and gains 0.60 e), In with 5 O has 11% (and gains 0.38 e)", "closest_of_those_metals": "Zn–In at 2.79 Å, against 3.24 in the perfect film"}}, "search": "12 relaxations at neighbouring places, 17 NEBs and 12 saddles", "ionising": "It can give electrons to the conduction band. In r²SCAN the lowest such way found has its top 0.19 eV over the start. That is only an upper bound, and has no rate, since the band lies well over its true edge at this k-point. That way is lower than any hop that was found at this charge, so in r²SCAN it would probably ionise first.", "hops": [{"hop": "the vacancy moves", "saddles_on_the_way": 1, "film's_change": {"furthest_move": "O by 2.52 Å", "move_over_0.5_Å": "1 O and 1 Zn", "bonds_broken": "1 In–O, 2 Ga–O and 1 Zn–O", "bonds_made": "2 In–O and 1 Zn–O"}, "saddle": {"its_unstable_mode_moves_most": "O", "moving_O's_metals": "Zn at 1.91 Å (3 O), Ga at 1.97 Å (4 O), In at 2.13 Å (5 O)", "atoms_within_3.5_Å_of_the_moving_O_xyz": "O 0.00 0.00 0.00; Zn -1.52 -1.02 0.56; Ga 0.40 1.30 -1.43; In 1.98 -0.76 0.12; O 2.15 1.43 -0.84; Ga -0.34 -1.19 -2.55; O -2.91 -0.19 -0.41; O 1.34 -2.75 0.11; O -0.70 2.76 -1.21; O 0.68 2.56 1.63; In -0.61 1.27 2.79; Zn -1.04 3.17 0.65; O 2.54 -0.77 2.12", "imaginary_wavenumber_cm⁻¹": 221}, "end": {"trapped_electrons": {"of_the_highest_filled_level": "Ga with 3 O has 13% (and gains 0.64 e), Ga with 3 O has 12% (and gains 0.55 e)", "closest_of_those_metals": "Ga–Ga at 2.50 Å, against 3.09 in the perfect film"}, "metals_about_the_emptied_site": "InGa2Zn"}, "end_over_the_start_eV": {"r²SCAN": 0.17, "HSE06": 0.2, "DD-PBE0": 0.18, "HISS": 0.08, "HSE06, relaxed": 0.19}, "barrier_eV": {"r²SCAN": 1.51, "HSE06": 1.69, "DD-PBE0": 1.77, "HISS": 2.06, "HSE06, relaxed": 1.69}, "barrier's_range_across_methods": {"eV": 0.55, "percent_of_their_mean": 32}, "zero-point_change_eV": -0.04, "rates": {"100 °C": {"prefactor_THz": 100.0, "log10_of_the_rate_per_second": {"DD-PBE0": -9.8}}, "250 °C": {"prefactor_THz": 86.0, "log10_of_the_rate_per_second": {"DD-PBE0": -3.1}}, "400 °C": {"prefactor_THz": 80.0, "log10_of_the_rate_per_second": {"DD-PBE0": 0.7}}}, "notes": ["At the saddle, in r²SCAN, HSE06, HISS and relaxed HSE06, the highest filled level lies over the conduction edge or within 0.3 eV of it, so in a larger cell the band may take its electrons.", "At the saddle, in HISS, two electrons are unpaired, though the structure was found without spin."]}], "notes": ["At the start, in r²SCAN, the highest filled level lies over the conduction edge or within 0.3 eV of it, so in a larger cell the band may take its electrons."]}], "note_on_the_runs": "A run of rough relaxations has up to four, with the time of all and the steps of the longest.", "run_times": ["rough r²SCAN relaxations of a search, in our DFT code, 6 runs (167 atoms): 231 to 379 s each on 8 vCPUs (AMD EPYC).", "rough r²SCAN bands, with their saddles and descents, in our DFT code, 35 runs (167 atoms): 139 to 1,476 s each on 8 vCPUs (AMD EPYC, Intel Xeon).", "r²SCAN saddle search and single point, in our DFT code, 5 runs (167 atoms): 325 to 591 s each on 8 vCPUs (AMD EPYC, Intel Xeon).", "single points in HSE06, DD-PBE0, HISS, with the search for lower states, in our DFT code, 8 runs (167 atoms): 36 to 276 s each on one H200.", "HSE06 saddle search and single point, in our DFT code, 4 runs (167 atoms): 29 to 34 s each on one H200.", "r²SCAN relaxation and single point, in our DFT code, 4 runs (167 atoms): 238 to 365 s each on 8 vCPUs (AMD EPYC).", "HSE06 relaxation and single point, in our DFT code, 4 runs (167 atoms): 21 to 31 s each on one H200.", "the whole cell's rough r²SCAN force constants, by finite differences, in our DFT code, 6 runs (167 atoms): 167 to 234 s each on one H200.", "the whole cell's rough r²SCAN force constants, by finite differences, in our DFT code (167 atoms): 182 s on one H100.", "single points in r²SCAN, HSE06, DD-PBE0, HISS, with the search for lower states, in our DFT code, 2 runs (167 atoms): 40 s each on one H100."]}